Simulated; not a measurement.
{"material": "P-3m1 La₂O₂S(01-11) on C2/c BiVO₄(11-1)", "family": "junctions of semiconductors and insulators", "design": {"substrate": "BiVO4", "film": "La2O2S", "fit": 1}, "method": "One abrupt interface between two stoichiometric slabs in vacuum, at 0 K, with the film strained to the substrate. Indices are on the axes of each space group's standard setting. Each crystal was relaxed beforehand in r²SCAN+rVV10 in VASP. The learned potential PET-MAD ranked its faces and endings, and with D3 chose the arrangement, and but for magnetic metals and some other magnets set the film's thinning and inner displacements and each slab's far face, which DFT holds as they are. r²SCAN+rVV10 in our DFT code (PAW, 480 eV, dipole correction) relaxed up to 6 Å on each side of the interface, and the same atoms of each slab alone, for up to three pairs of endings. The values are those of the pair with the highest work of separation less the cost of its two cuts, which is the potential's less what the bare slabs gain in DFT. Band edges are those of the unstrained bulk crystals in HSE06, plus any spin–orbit shift from r²SCAN in VASP, lined up by the atoms' potentials in each slab's middle, and followed to the interface along any field there.", "check_against_measurements": {"summary": "The valence offsets were compared with published measurements on 103 pairs, whatever face was measured, and the conduction offsets on 40, many of them derived from measured gaps. They were 0.91 and 0.93 eV off (root mean square). Half of the valence offsets were within 0.38 eV, but 19 missed by over 1 eV, and the worst by 3.9 eV. Sorted afterwards, those with a face that is said to be made neutral by a partly filled plane, or with a warning of a field, did no better than predicting no change, and those with a gap of over 6 eV were about 1.2 eV off. The work and the dipole are unchecked. About a fifth of the library was added after this comparison: most of its magnets, ordered alloys and semimetals, every crystal of over 24 atoms, and those with Pr, Nd or a noble gas.", "properties": {"valence offset": {"bar": "missed, with a mean error in a change of 0.92 eV, against a bar of 0.35 and 1.76 for predicting no change", "least_change_taken_as_resolved": "0.95 eV"}, "conduction offset": {"bar": "missed, with a mean error in a change of 0.70 eV, against a bar of 0.35 and 1.42 for predicting no change", "least_change_taken_as_resolved": "0.95 eV"}}}, "warnings": ["Nothing tests how far the two crystals would react in time, or whether this interface could be grown. Other faces, endings or oxygen contents can give very different values."], "caution": "Some of these results are doubtful; see the notes after them.", "substrate": {"formula": "BiVO4", "space_group": "C2/c", "lattice_lengths_A": [7.231, 11.564, 5.11], "face": "(11-1)", "cells_in_the_ending": 1, "outer_planes_before_relaxing": "BiO, O at 0.4 Å, O at 0.8 Å, VO at 1.3 Å", "on_the_relaxed_bare_face": "each element's outermost atom lies at a depth of 0.0 Å for O, 0.2 Å for Bi and 1.1 Å for V", "hse06_gap_eV": 3.14, "r2scan_rvv10_gap_without_spin_orbit_coupling_eV": 2.34, "spin_orbit_coupling_included": true, "bare_ionisation_energy_eV": 6.59, "bare_electron_affinity_eV": 3.45}, "film": {"formula": "La2O2S", "space_group": "P-3m1", "lattice_lengths_A": [4.042, 4.042, 6.931], "face": "(01-11)", "cells_in_the_ending": 1, "outer_planes_before_relaxing": "O, LaS at 0.8 Å, La at 1.1 Å, O at 1.8 Å", "on_the_relaxed_bare_face": "each element's outermost atom lies at a depth of 0.0 Å for O, 0.5 Å for La and 0.5 Å for S", "note": "The lattice lengths are the unstrained crystal's, and the bare levels the strained film's.", "hse06_gap_eV": 4.08, "r2scan_rvv10_gap_without_spin_orbit_coupling_eV": 3.34, "spin_orbit_coupling_included": true, "bare_ionisation_energy_eV": 5.64, "bare_electron_affinity_eV": 1.56}, "fit": "3 cells of La₂O₂S(01-11) on 3 of BiVO₄(11-1), with [1-101] along [3-12], in 97.1 Å² and 234 atoms; the film is strained by +4.2% and −1.1% in the plane and −1.0% along its normal", "values": {"valence_offset_eV": 0.8, "conduction_offset_eV": 1.74, "work_of_separation_J_per_m2": 0.64, "shortest_distance_across_A": 2.11, "interface_dipole_eV": -0.16, "alignment": "staggered (type II), with the lower conduction edge in BiVO₄ and the higher valence edge in La₂O₂S"}, "standard_errors": {}, "definitions": {"valence_offset_eV": "The film's valence edge less the substrate's.", "conduction_offset_eV": "The film's conduction edge less the substrate's.", "work_of_separation_J_per_m2": "The energy to part the interface into two relaxed slabs, with the film still strained.", "shortest_distance_across_A": "The shortest distance between an atom of the substrate and one of the film.", "interface_dipole_eV": "How far joining raises the film's levels against the substrate's, from where a common vacuum level puts them."}, "search": ["the learned potential PET-MAD, with D3's dispersion, relaxed 32 placings, and has a work of separation of 0.83 J/m² for this one", "BiVO₄ ends, before relaxing and in one cell of its face, in BiO, O at 0.4 Å, O at 0.8 Å, VO at 1.3 Å", "La₂O₂S ends, before relaxing and in one cell of its face, in O, LaS at 0.8 Å, La at 1.1 Å, O at 1.8 Å"], "other_endings": [], "bonding": "shortest distance across 2.11 Å (O–Bi, the film's atom first); contacts within 1.17 times their covalent radii and 0.7 Å of both atoms' shortest: O–Bi 1.0 per nm² at 2.11 Å, La–O 6.2 per nm² at 2.54–2.88 Å, S–Bi 1.0 per nm² at 2.87 Å, La–Bi 1.0 per nm² at 3.46 Å", "structure": {"cell_A": [[7.676, 6.322, 0.0], [-7.677, 6.322, 0.0], [0.0, 0.0, 50.4]], "symbols": "Bi O O O V O O V O O O Bi Bi O O O V O O V O O O Bi Bi O O O V O O V O O O Bi Bi O O O V O O V O O O Bi Bi O O O V O O V O O O Bi Bi O O O V O O V O O O Bi Bi O O O V O O V O O O Bi Bi O O O V O O V O O O Bi Bi O O O V O O V O O O Bi Bi O O O V O O V O O O Bi Bi O O O V O O V O O O Bi Bi O O O V O O V O O O Bi O La S La O O La S La O O La S La O O La S La O O La S La O O La S La O O La S La O O La S La O O La S La O O La S La O O La S La O O La S La O O La S La O O La S La O O La S La O O La S La O O La S La O O La S La O", "substrate_atoms": 144, "positions_from_the_learned_potential_A": [[7.64, 6.33, 7.4], [-4.27, 4.45, 7.18], [1.93, 8.49, 7.58], [-0.73, 7.44, 8.03], [2.45, 9.96, 8.24], [1.02, 11.0, 8.53], [-3.68, 6.24, 9.25], [0.03, 7.29, 9.53], [3.26, 9.73, 9.79], [0.7, 8.69, 10.3], [-1.16, 6.7, 10.56], [-0.04, 10.89, 10.64], [2.54, 8.34, 11.87], [-3.87, 6.22, 12.01], [1.84, 10.6, 12.22], [-0.72, 9.65, 12.64], [-5.11, 5.63, 13.02], [-1.27, 6.76, 13.3], [1.27, 8.2, 13.9], [0.0, 9.33, 14.18], [-4.39, 5.31, 14.56], [0.73, 10.68, 14.98], [-1.27, 8.77, 15.2], [2.56, 6.67, 15.35], [2.56, 10.36, 16.52], [1.27, 8.25, 16.67], [-0.72, 6.34, 16.89], [-3.28, 5.39, 17.31], [0.0, 7.7, 17.69], [-1.27, 8.83, 17.97], [1.27, 10.26, 18.57], [0.0, 11.39, 18.85], [0.72, 7.38, 19.23], [-1.86, 6.42, 19.64], [-3.79, 4.5, 19.9], [2.63, 8.75, 19.98], [-5.17, 6.15, 21.32], [1.18, 10.39, 21.38], [-0.77, 8.39, 21.56], [1.8, 7.44, 21.98], [-0.03, 9.74, 22.38], [-3.99, 4.42, 22.58], [-6.26, 6.02, 23.53], [2.58, 7.02, 23.47], [0.67, 9.43, 23.87], [3.24, 8.4, 24.14], [1.52, 6.37, 24.61], [-5.01, 4.16, 24.48], [2.52, 6.33, 7.4], [-1.71, 10.77, 7.18], [-3.19, 8.49, 7.58], [-5.84, 7.44, 8.03], [-2.67, 9.96, 8.24], [3.58, 4.68, 8.53], [6.56, 6.24, 9.25], [-5.09, 7.29, 9.53], [-1.86, 9.73, 9.79], [-4.42, 8.69, 10.3], [-6.28, 6.7, 10.56], [2.52, 4.57, 10.64], [-2.58, 8.34, 11.87], [6.37, 6.22, 12.01], [4.4, 4.28, 12.22], [1.84, 3.33, 12.64], [5.12, 5.63, 13.02], [-6.39, 6.76, 13.3], [-3.84, 8.2, 13.9], [2.56, 3.01, 14.18], [5.84, 5.31, 14.56], [3.28, 4.36, 14.98], [1.29, 2.45, 15.2], [-2.56, 6.67, 15.35], [-2.56, 10.36, 16.52], [-3.85, 8.25, 16.67], [-5.84, 6.34, 16.89], [-0.72, 11.71, 17.31], [-5.12, 7.7, 17.69], [1.29, 2.51, 17.97], [3.83, 3.94, 18.57], [2.56, 5.07, 18.85], [-4.39, 7.38, 19.23], [-7.01, 6.43, 19.7], [-1.27, 10.79, 19.86], [-2.53, 8.79, 19.9], [5.19, 6.1, 21.22], [3.95, 3.93, 21.31], [1.77, 2.09, 21.54], [-3.45, 7.22, 22.52], [2.58, 3.46, 22.24], [-1.39, 10.79, 22.74], [3.99, 5.96, 23.26], [-2.54, 6.91, 23.93], [3.06, 3.24, 23.86], [-2.27, 8.33, 24.88], [-3.15, 5.7, 24.95], [4.88, 4.32, 24.5], [-2.59, 6.33, 7.4], [0.85, 4.45, 7.18], [-0.63, 2.17, 7.58], [4.39, 7.44, 8.03], [-0.11, 3.64, 8.24], [-1.54, 4.68, 8.53], [1.44, 6.24, 9.25], [5.14, 7.29, 9.53], [0.7, 3.41, 9.79], [-1.86, 2.37, 10.3], [3.96, 6.7, 10.56], [-2.6, 4.57, 10.64], [-0.02, 2.01, 11.87], [1.25, 6.22, 12.01], [-0.72, 4.28, 12.22], [-3.28, 3.33, 12.64], [0.0, 5.63, 13.02], [3.85, 6.76, 13.3], [-1.28, 1.87, 13.9], [-2.56, 3.01, 14.18], [0.73, 5.31, 14.56], [-1.83, 4.36, 14.98], [3.85, 8.77, 15.2], [0.0, 0.35, 15.35], [0.0, 4.03, 16.52], [-1.29, 1.93, 16.67], [4.4, 6.34, 16.89], [1.84, 5.39, 17.31], [5.12, 7.7, 17.69], [3.85, 8.83, 17.97], [-1.29, 3.94, 18.57], [-2.56, 5.07, 18.85], [5.84, 7.38, 19.23], [3.26, 6.41, 19.69], [1.27, 4.47, 19.79], [0.05, 2.47, 19.9], [-0.01, 6.25, 21.14], [-1.27, 3.99, 21.52], [4.47, 8.31, 21.51], [-0.87, 0.92, 22.6], [-2.58, 3.36, 22.38], [1.49, 4.74, 22.35], [-1.01, 6.22, 23.4], [-0.03, 0.55, 24.02], [-2.02, 3.25, 23.97], [0.4, 1.99, 24.85], [6.74, 5.97, 25.22], [-0.02, 4.39, 24.24], [-1.27, 2.74, 43.22], [-2.31, 4.84, 42.75], [3.02, 9.06, 42.71], [0.81, 2.74, 42.34], [-0.2, 4.84, 41.62], [-2.84, 4.85, 40.43], [3.77, 9.06, 39.74], [1.53, 2.74, 39.52], [-0.72, 4.85, 39.33], [-1.77, 2.75, 38.66], [3.3, 9.04, 37.35], [2.23, 2.72, 36.63], [-0.02, 4.84, 36.46], [-2.26, 2.75, 36.29], [-3.33, 4.85, 35.57], [1.74, 2.72, 34.26], [0.67, 4.82, 33.53], [-1.58, 2.73, 33.36], [-3.82, 4.85, 33.2], [2.79, 4.85, 32.47], [0.22, 4.87, 31.2], [-0.85, 2.77, 30.43], [-3.12, 4.85, 30.31], [2.38, 4.88, 30.1], [1.34, 2.83, 29.52], [-1.36, 2.96, 28.15], [-2.43, 4.9, 27.36], [-4.64, 6.94, 27.29], [0.91, 2.68, 27.19], [-0.25, 4.83, 26.32], [-1.27, 11.17, 43.22], [5.37, 6.95, 42.75], [3.02, 4.85, 42.71], [0.81, 11.16, 42.34], [-0.2, 0.63, 41.62], [4.84, 6.95, 40.43], [3.77, 4.84, 39.74], [1.53, 11.16, 39.52], [-0.72, 0.63, 39.33], [-1.77, 11.17, 38.66], [3.3, 4.83, 37.35], [-5.45, 4.82, 36.63], [-0.02, 0.63, 36.46], [5.42, 4.85, 36.29], [4.35, 6.96, 35.57], [1.74, 11.15, 34.26], [0.67, 0.61, 33.53], [-1.58, 11.16, 33.36], [3.86, 6.96, 33.2], [-4.89, 6.96, 32.47], [0.18, 0.63, 31.23], [-0.89, 11.16, 30.48], [4.6, 6.98, 30.28], [-5.42, 6.94, 30.09], [1.25, 11.09, 29.52], [-1.47, 11.07, 28.22], [5.44, 7.0, 27.47], [3.11, 9.13, 27.19], [0.68, 11.2, 27.22], [-0.04, 0.69, 27.87], [-1.27, 6.95, 43.22], [-2.31, 9.06, 42.75], [-4.66, 6.95, 42.71], [0.81, 6.95, 42.34], [-0.2, 9.06, 41.62], [-2.84, 9.06, 40.43], [-3.9, 6.95, 39.74], [1.53, 6.95, 39.52], [-0.72, 9.06, 39.33], [-1.77, 6.96, 38.66], [-4.38, 6.93, 37.35], [2.23, 6.93, 36.63], [-0.02, 9.06, 36.46], [-2.26, 6.96, 36.29], [-3.33, 9.07, 35.57], [1.74, 6.93, 34.26], [0.67, 9.04, 33.53], [-1.58, 6.95, 33.36], [-3.82, 9.07, 33.2], [2.79, 9.07, 32.47], [0.2, 9.0, 31.21], [-0.83, 6.91, 30.45], [-3.09, 9.02, 30.33], [2.32, 9.05, 30.1], [1.32, 6.93, 29.38], [-1.31, 6.82, 28.15], [-2.33, 8.91, 27.49], [3.2, 4.82, 27.08], [0.86, 7.02, 26.96], [-0.13, 9.05, 26.92]], "relaxed_positions_A": [[7.64, 6.33, 7.4], [-4.27, 4.45, 7.18], [1.93, 8.49, 7.58], [-0.73, 7.44, 8.03], [2.45, 9.96, 8.24], [1.02, 11.0, 8.53], [-3.68, 6.24, 9.25], [0.03, 7.29, 9.53], [3.26, 9.73, 9.79], [0.7, 8.69, 10.3], [-1.16, 6.7, 10.56], [-0.04, 10.89, 10.64], [2.54, 8.34, 11.87], [-3.87, 6.22, 12.01], [1.84, 10.6, 12.22], [-0.72, 9.65, 12.64], [-5.11, 5.63, 13.02], [-1.27, 6.76, 13.3], [1.27, 8.2, 13.9], [0.0, 9.33, 14.18], [-4.39, 5.31, 14.56], [0.73, 10.68, 14.98], [-1.27, 8.77, 15.2], [2.56, 6.67, 15.35], [2.56, 10.36, 16.52], [1.27, 8.25, 16.67], [-0.72, 6.34, 16.89], [-3.28, 5.39, 17.31], [0.0, 7.7, 17.69], [-1.27, 8.83, 17.97], [1.27, 10.26, 18.57], [0.0, 11.39, 18.85], [0.72, 7.38, 19.23], [-1.86, 6.43, 19.63], [-3.78, 4.5, 19.89], [2.63, 8.75, 20.03], [-5.17, 6.14, 21.38], [1.22, 10.36, 21.37], [-0.8, 8.39, 21.56], [1.79, 7.43, 21.96], [-0.02, 9.74, 22.38], [-3.97, 4.41, 22.59], [-6.26, 6.03, 23.5], [2.59, 7.04, 23.46], [0.68, 9.42, 23.86], [3.29, 8.44, 24.07], [1.54, 6.44, 24.61], [-5.0, 4.15, 24.53], [2.52, 6.33, 7.4], [-1.71, 10.77, 7.18], [-3.19, 8.49, 7.58], [-5.84, 7.44, 8.03], [-2.67, 9.96, 8.24], [3.58, 4.68, 8.53], [6.56, 6.24, 9.25], [-5.09, 7.29, 9.53], [-1.86, 9.73, 9.79], [-4.42, 8.69, 10.3], [-6.28, 6.7, 10.56], [2.52, 4.57, 10.64], [-2.58, 8.34, 11.87], [6.37, 6.22, 12.01], [4.4, 4.28, 12.22], [1.84, 3.33, 12.64], [5.12, 5.63, 13.02], [-6.39, 6.76, 13.3], [-3.84, 8.2, 13.9], [2.56, 3.01, 14.18], [5.84, 5.31, 14.56], [3.28, 4.36, 14.98], [1.29, 2.45, 15.2], [-2.56, 6.67, 15.35], [-2.56, 10.36, 16.52], [-3.85, 8.25, 16.67], [-5.84, 6.34, 16.89], [-0.72, 11.71, 17.31], [-5.12, 7.7, 17.69], [1.29, 2.51, 17.97], [3.83, 3.94, 18.57], [2.56, 5.07, 18.85], [-4.39, 7.38, 19.23], [-7.02, 6.43, 19.69], [-1.26, 10.78, 19.85], [-2.52, 8.79, 19.94], [5.23, 6.1, 21.28], [3.97, 3.91, 21.34], [1.76, 2.1, 21.54], [-3.46, 7.21, 22.54], [2.58, 3.47, 22.24], [-1.33, 10.83, 22.71], [3.99, 5.96, 23.28], [-2.53, 6.89, 23.94], [3.05, 3.22, 23.86], [-2.3, 8.29, 24.9], [-3.13, 5.66, 24.95], [4.83, 4.32, 24.56], [-2.59, 6.33, 7.4], [0.85, 4.45, 7.18], [-0.63, 2.17, 7.58], [4.39, 7.44, 8.03], [-0.11, 3.64, 8.24], [-1.54, 4.68, 8.53], [1.44, 6.24, 9.25], [5.14, 7.29, 9.53], [0.7, 3.41, 9.79], [-1.86, 2.37, 10.3], [3.96, 6.7, 10.56], [-2.6, 4.57, 10.64], [-0.02, 2.01, 11.87], [1.25, 6.22, 12.01], [-0.72, 4.28, 12.22], [-3.28, 3.33, 12.64], [0.0, 5.63, 13.02], [3.85, 6.76, 13.3], [-1.28, 1.87, 13.9], [-2.56, 3.01, 14.18], [0.73, 5.31, 14.56], [-1.83, 4.36, 14.98], [3.85, 8.77, 15.2], [0.0, 0.35, 15.35], [0.0, 4.03, 16.52], [-1.29, 1.93, 16.67], [4.4, 6.34, 16.89], [1.84, 5.39, 17.31], [5.12, 7.7, 17.69], [3.85, 8.83, 17.97], [-1.29, 3.94, 18.57], [-2.56, 5.07, 18.85], [5.84, 7.38, 19.23], [3.25, 6.41, 19.68], [1.28, 4.46, 19.81], [0.04, 2.47, 19.94], [-0.02, 6.26, 21.18], [-1.28, 3.96, 21.52], [4.45, 8.3, 21.5], [-0.89, 0.96, 22.57], [-2.58, 3.34, 22.41], [1.51, 4.77, 22.35], [-0.99, 6.23, 23.4], [-0.04, 0.56, 24.0], [-1.99, 3.24, 23.99], [0.41, 1.98, 24.83], [6.74, 5.98, 25.18], [-0.02, 4.38, 24.26], [-1.2, 2.72, 43.3], [-2.24, 4.83, 42.82], [3.08, 9.05, 42.78], [0.88, 2.72, 42.41], [-0.13, 4.83, 41.7], [-2.78, 4.83, 40.51], [3.84, 9.05, 39.81], [1.6, 2.72, 39.59], [-0.65, 4.83, 39.41], [-1.7, 2.73, 38.74], [3.36, 9.03, 37.43], [2.29, 2.71, 36.7], [0.05, 4.83, 36.53], [-2.19, 2.73, 36.37], [-3.26, 4.84, 35.64], [1.8, 2.71, 34.33], [0.73, 4.81, 33.61], [-1.51, 2.72, 33.44], [-3.76, 4.84, 33.27], [2.85, 4.84, 32.55], [0.26, 4.85, 31.25], [-0.82, 2.74, 30.5], [-3.08, 4.84, 30.34], [2.41, 4.86, 30.19], [1.38, 2.83, 29.53], [-1.35, 2.93, 28.17], [-2.41, 4.89, 27.43], [-4.62, 6.92, 27.29], [0.92, 2.64, 27.23], [-0.23, 4.82, 26.32], [-1.2, 11.15, 43.3], [5.43, 6.94, 42.82], [3.08, 4.83, 42.78], [0.87, 11.15, 42.41], [-0.13, 0.62, 41.7], [4.9, 6.94, 40.51], [3.84, 4.83, 39.81], [1.6, 11.15, 39.59], [-0.65, 0.62, 39.41], [-1.7, 11.16, 38.74], [3.36, 4.81, 37.43], [-5.38, 4.81, 36.7], [0.05, 0.61, 36.53], [5.48, 4.84, 36.37], [4.41, 6.95, 35.64], [1.8, 11.13, 34.33], [0.73, 0.6, 33.61], [-1.51, 11.15, 33.44], [3.92, 6.95, 33.27], [-4.82, 6.95, 32.55], [0.22, 0.63, 31.27], [-0.86, 11.15, 30.55], [4.63, 6.97, 30.32], [-5.36, 6.92, 30.16], [1.29, 11.08, 29.55], [-1.46, 11.07, 28.25], [5.45, 6.99, 27.53], [3.12, 9.13, 27.14], [0.7, 11.19, 27.28], [-0.02, 0.66, 27.87], [-1.2, 6.94, 43.3], [-2.24, 9.04, 42.82], [-4.59, 6.94, 42.78], [0.88, 6.94, 42.41], [-0.13, 9.05, 41.7], [-2.78, 9.05, 40.51], [-3.84, 6.94, 39.81], [1.6, 6.94, 39.59], [-0.65, 9.05, 39.41], [-1.7, 6.95, 38.74], [-4.32, 6.92, 37.43], [2.29, 6.92, 36.7], [0.05, 9.04, 36.53], [-2.2, 6.95, 36.37], [-3.26, 9.05, 35.64], [1.8, 6.92, 34.33], [0.73, 9.03, 33.61], [-1.51, 6.94, 33.44], [-3.76, 9.06, 33.27], [2.85, 9.05, 32.55], [0.24, 8.99, 31.25], [-0.8, 6.9, 30.53], [-3.06, 9.01, 30.37], [2.36, 9.04, 30.18], [1.38, 6.9, 29.4], [-1.29, 6.81, 28.18], [-2.31, 8.89, 27.55], [3.27, 4.8, 26.92], [0.86, 7.02, 27.02], [-0.13, 9.03, 26.9]], "largest_force_eV_per_A": 0.069}, "notes_on_the_results": {"known_limit": "Our DFT code often warns that a k-mesh, which is shifted off Γ, lacks the crystal's symmetry. For 107 bulk crystals with that warning, the HSE06 gaps were within 0.1 eV of VASP's. Its effect on the slabs is untested. C2/c BiVO₄'s gap here, which adds spin–orbit shifts from r²SCAN in VASP to HSE06's edges at a set of k-points, is probably wider than HSE06's own. ", "warnings": ["The joined cell has rearranged, moving an atom of O in BiVO₄ by 1.2 Å and an atom of O in La₂O₂S by 1.5 Å, and another search could end elsewhere."]}, "run_times": ["structure search with the learned potential PET-MAD and D3 (234 atoms): 780 s on 16 vCPUs (AMD EPYC).", "r²SCAN+rVV10 potentials and edges of a bulk crystal in our DFT code, 2 runs (5 to 12 atoms): 5 to 7 s each on 16 vCPUs (AMD EPYC).", "HSE06 band edges of a bulk crystal in our DFT code, 2 runs (5 to 12 atoms): 8 to 14 s each on 16 vCPUs (AMD EPYC).", "r²SCAN+rVV10 relaxation of a slab in our DFT code, 3 runs (90 to 234 atoms): 103 to 1,323 s each on 16 vCPUs (AMD EPYC).", "r²SCAN+rVV10 single point of a slab in our DFT code, 3 runs (90 to 234 atoms): 56 to 226 s each on 16 vCPUs (AMD EPYC)."]}